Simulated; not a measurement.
{"formula": "Na3Sr(BO3)2", "space_group": "P-3m1", "property": "a calculation that gave no result", "of": {"calculation": "magnetocrystalline anisotropy", "settings": {"functional": "r2SCAN", "self-consistent": false}}, "method": {"name": "magnetocrystalline anisotropy, for the crystal as relaxed in r²SCAN", "program": "dft"}, "notes": ["The remaining notes are on the crystal's structure and ground state.", "r²SCAN can give a metal moments that are too large, or that the real one lacks, and can choose the wrong order."], "caution": "The crystal's structure or ground state is in some doubt; see the notes after the results.", "structure": {"cell": {"a": 5.394, "c": 6.571}, "sites": [["Na", "1a", 0, 0, 0], ["Na", "2d", "1/3", "2/3", 0.1756], ["Sr", "1b", 0, 0, 0.5], ["B", "2d", "1/3", "2/3", 0.7606], ["O", "6i", 0.1873, 0.8127, 0.7655]], "relaxed_in": "r²SCAN", "starting_structure": "a guess, made by putting other elements into a known structure and scaling its cell"}, "ground_state": {"method": "r²SCAN", "program": "dft", "energy_above_hull_meV_per_atom": 112, "magnetic_order": "ferromagnetic", "kind_of_order_is_decided_in_this_method": false}, "notes_on_the_results": {"notes": ["The anisotropy is not settled, since the spins' response to spin–orbit coupling could not be solved.", "The remaining notes are on the crystal's structure and ground state.", "The crystal's relaxation moved far from the starting structure.", "The magnetic order is undecided, since a rougher run with opposed spins, which are slight within the atomic spheres, ended near or below parallel spins and wasn't followed up.", "The ground state's Fermi level lies about 0.5 eV below a gap of about 2.8 eV, with 1 hole between them for every 12 atoms. The crystal's carriers and moments are those of holes in its anions' p bands. A functional without exact exchange spreads such holes too far, and so can a hybrid on the same symmetric structure. A real crystal would probably trap them, on single anions or in bonds between two, and not be a magnetic metal."]}, "run_times": {"this_calculation": ["r²SCAN single point with force-theorem magnetic anisotropy, stopped by an error (12 atoms, 288 k-points, spin-polarised): 29 s on 16 vCPUs (Intel Xeon)."]}}